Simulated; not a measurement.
{"series": "Adsorption of CHx on Ru(0001), with a full layer of H in fcc hollows", "what_changes": "the number of H", "about": "These values are gathered from the members' own records, and the series may have further members that aren't given here. A pair of members is compared in the methods that have both. The methods disagree on it if two put it in opposite orders, each by more than any stated margin, and it's otherwise too close to tell if one is within that margin. Signs are counted likewise. A percentage is null where the mean size is within the margin. Agreement between methods doesn't show that they're right.", "quantities": [{"quantity": "adsorption energy, in eV", "methods_and_checks": ["Plane-wave PAW DFT, with one adsorbate in a periodic slab's cell. A learned potential proposed the poses, r²SCAN+rVV10 relaxed the best, and the other functionals took its lowest structure, which they relaxed again on metals and left as it was elsewhere, so another form may be lower in them. Each value is for the lowest structure found in which the adsorbate stays whole, counted from the clean slab and the free adsorbate, and is negative for binding. A member that reacted in every start, or in effect in its lowest structure, is missing. Reactions weren't searched for and no barrier was calculated, so a member with no remark on a lower product may be only metastable too. Members can also differ in their cell, as each one's coverage shows, and unlike surfaces in their slab's thickness and in how fully they're ended."], "members": [{"member": "CH2", "note": "1.0 per nm²; C bonded to the surface's Ru at 2.05 Å; the search also met a lower product of a reaction, at -3.88 eV in r²SCAN+rVV10; its class is unchecked against measurements", "r²SCAN+rVV10": -2.97, "rev-vdW-DF2": -3.2, "vdW-DF2": -2.5, "RPBE": -2.6}, {"member": "CH3", "note": "1.0 per nm²; C bonded to the surface's Ru at 2.21 Å; the search also met a lower product of a reaction, at -1.94 eV in r²SCAN+rVV10; its class is unchecked against measurements", "r²SCAN+rVV10": -1.06, "rev-vdW-DF2": -1.22, "vdW-DF2": -0.9, "RPBE": -0.74}, {"member": "CH4", "note": "1.0 per nm²; no bond to the surface; its class is unchecked against measurements", "r²SCAN+rVV10": -0.15, "rev-vdW-DF2": -0.12, "vdW-DF2": -0.13}], "agreement": {"margin": 0.05, "all methods": {"on_each_member's_sign": {"agree": 3, "disagree": 0}, "on_each_pair's_order": {"agree": 3, "disagree": 0}}, "rev-vdW-DF2 against r²SCAN+rVV10": {"on_each_member's_sign": {"agree": 3, "disagree": 0}, "on_each_pair's_order": {"agree": 3, "disagree": 0}, "mean_difference": -0.12, "mean_absolute_difference_as_percent_of_the_mean_size": 10.0, "mean_absolute_difference_in_changes_between_members_as_percent_of_their_mean_size": 9.2}, "vdW-DF2 against r²SCAN+rVV10": {"on_each_member's_sign": {"agree": 3, "disagree": 0}, "on_each_pair's_order": {"agree": 3, "disagree": 0}, "mean_difference": 0.217, "mean_absolute_difference_as_percent_of_the_mean_size": 15.6, "mean_absolute_difference_in_changes_between_members_as_percent_of_their_mean_size": 16.0}, "RPBE against r²SCAN+rVV10": {"on_each_member's_sign": {"agree": 2, "disagree": 0}, "on_each_pair's_order": {"agree": 1, "disagree": 0}, "mean_difference": 0.345, "mean_absolute_difference_as_percent_of_the_mean_size": 17.1, "mean_absolute_difference_in_changes_between_members_as_percent_of_their_mean_size": 2.6}}}]}